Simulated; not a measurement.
{"formula": "Zr3Rh4Cu", "space_group": "Pmmm", "property": "Bader charges", "method": {"name": "r²SCAN, with Bader's analysis of the density", "program": "our DFT code", "known_error": "In our tests on over 100 crystals, our DFT code's and VASP's mean charges of an element differed by 0.01 e in the median, and by about 0.3 e at most, in perchlorates, where our DFT code's match a calculation with all the electrons."}, "notes": ["Sites are numbered by element in the order of the structure's list, and are given only where an element's atoms differ by 0.05 e or more.", "A Bader charge is not an oxidation state: in a salt it's usually smaller, and in an alloy it also counts how the atoms share the space.", "Our own script averages the atoms' charges, and gives any maximum of the density on a bond between two like atoms of a non-metal or metalloid to those atoms.", "Electrons between the atoms, as in an electride, count as an atom's unless the density has a maximum there."], "structure": {"cell": {"a": 3.553, "b": 4.226, "c": 8.683}, "sites": [["Zr", "1a", 0, 0, 0], ["Zr", "2r", 0, 0.5, 0.2773], ["Rh", "1f", 0.5, 0.5, 0], ["Rh", "1h", 0.5, 0.5, 0.5], ["Rh", "2s", 0.5, 0, 0.2558], ["Cu", "1c", 0, 0, 0.5]], "relaxed_in": "r²SCAN", "starting_structure": "a guess, made by putting other elements into another crystal's structure, and relaxing or resizing it with learned potentials"}, "values": {"mean_charges_e": {"Zr": 1.67, "Rh": -1.22, "Cu": -0.13}, "charges_of_unlike_sites_e": {"Rh1": -1.46, "Rh2": -0.96, "Rh3": -1.23}, "mean_basin_volumes_Å3": {"Zr": 12.8, "Rh": 19.8, "Cu": 12.9}}, "ground_state": {"method": "r²SCAN", "program": "our DFT code", "energy_above_hull_meV_per_atom": 18, "magnetic_order": "none"}, "run_times": {"this_property": ["Our DFT code, r²SCAN single point with Bader charges (8 atoms, 640 k-points): 35 s on 4 vCPUs (AMD EPYC)."]}}